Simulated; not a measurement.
{"material": "P4₂/mnm MoO₂(101) on Cmc2₁ Si₂N₂O(100)", "family": "metals on semiconductors and insulators", "design": {"substrate": "Si2N2O", "film": "MoO2 P4_2/mnm", "fit": 1}, "method": "One abrupt interface between two stoichiometric slabs in vacuum, at 0 K, with the film strained to the substrate. Indices are on the axes of each space group's standard setting. Each crystal was relaxed beforehand in r²SCAN+rVV10 in VASP. The learned potential PET-MAD ranked its faces and endings, and with D3 chose the arrangement, and but for magnetic metals and some other magnets set the film's thinning and inner displacements and each slab's far face, which DFT holds as they are. r²SCAN+rVV10 in our DFT code (PAW, 480 eV, dipole correction) relaxed up to 6 Å on each side of the interface, and the same atoms of each slab alone, for up to three pairs of endings. The values are those of the pair with the highest work of separation less the cost of its two cuts, which is the potential's less what the bare slabs gain in DFT. That pair's bare substrate is then looked up in a table, made once beforehand, of the slabs that this library's calculations relaxed for the same cut of that face. The lowest in the same cell and on the same k-mesh is taken, unless one on another mesh, or in a smaller cell that tiles this one, is clearly lower. Any with more paired anions is passed over. The table's slab is run as it stands, in this cell and on this k-mesh, and here it's 0.39 J/m² lower than the search's own. So the work of separation, the substrate's bare levels and the dipole are that slab's. The bare film is the search's own, and may not be its lowest. The field that carries the joined cell's band edges to the interface is still fitted with the search's own slab. Band edges are those of the unstrained bulk crystals in HSE06, plus any spin–orbit shift, lined up by the atoms' potentials in each slab's middle, and followed to the interface along any field there.", "check_against_measurements": {"summary": "The barriers were compared with published measurements on 249 pairs, whatever face was measured and with a pair's two barriers related by its measured gap, and were 0.45 eV off for electrons and 0.53 for holes (root mean square), with the largest misses on wide gaps. Their differences between two substrates under one metal beat predicting none, though for electrons only narrowly without the gaps of over 5 eV, but those between two metals on one substrate didn't: they were 0.44 eV off against 0.38, though 70% of those measured at 0.2 eV or more had the right sign. The works were compared with those of 62 pairs, mostly from liquid drops on ceramics or glass and then raised by 28% (the median by which the solid metals' calculated surface energies exceed their liquids' measured surface tensions), and were 0.76 J/m² too high on average, most of all on nitrides, SiC and diamond, and their differences were worse than predicting none (1.04 against 0.54 J/m²). The dipole is unchecked. Where two metals' barriers were calculated to differ by 0.65 eV or more, the measured difference was typically a third of that, so a ranking of metals is the calculation's, and may not hold in real contacts. The 25 electron barriers that were calculated at 0.6 eV or less, with 1.5 eV or more for holes, were 0.5 eV too low on average. About a fifth of the library was added after this comparison: most of its magnets, ordered alloys and semimetals, every crystal of over 24 atoms, and those with Pr, Nd or a noble gas. Eleven electron barriers with those metals, seven of them Cr's, were then 0.77 eV off, or 0.43 without Cr on BN, which was 2.2 eV too low. Three more were stopped unfinished.", "properties": {"electron barrier": {"bar": "missed, with an error in a change of substrate of 0.63 eV, against a bar of 0.40 and 1.31 for predicting no change", "least_change_taken_as_resolved": "0.65 eV"}, "hole barrier": {"bar": "missed, with an error in a change of substrate of 0.80 eV, against a bar of 0.40 and 1.71 for predicting no change", "least_change_taken_as_resolved": "0.8 eV"}}, "failed": {"a barrier's change between two metals on one substrate": "an error of 0.44 eV, against a bar of 0.40 and 0.38 for predicting no change", "work of separation": "an error in a change of 1.04 J/m², against a bar of 0.45 and 0.54 for predicting no change"}}, "known_limit": "Against measurements of liquid metals on crystals with a gap, this method's works of separation did worse than predicting no change. They are those of ideal, clean faces, and can be many times the measured ones, above all on diamond, SiC and nitrides.", "warnings": ["MoO₂ is taken to have no magnetic order, and so has no spin here, whether or not r²SCAN would give it a moment.", "Nothing tests how far the two crystals would react in time, or whether this interface could be grown. Other faces, endings or oxygen contents can give very different values."], "caution": "Some of these results are doubtful; see the notes after them.", "substrate": {"formula": "Si2N2O", "space_group": "Cmc2_1", "lattice_lengths_A": [8.874, 5.489, 4.849], "face": "(100)", "cells_in_the_ending": 1, "outer_planes_before_relaxing": "O, Si₂ at 1.6 Å, N₂ at 1.9 Å, N₂ at 2.5 Å (the cut goes through a plane of O₂, and leaves it partly filled, with O)", "on_the_relaxed_bare_face": "each element's outermost atom lies at a depth of 0.0 Å for O, 1.2 Å for Si and 1.4 Å for N", "hse06_gap_eV": 6.65, "r2scan_rvv10_gap_without_spin_orbit_coupling_eV": 5.54, "spin_orbit_coupling_included": false, "bare_ionisation_energy_eV": 8.07, "bare_electron_affinity_eV": 1.41}, "film": {"formula": "MoO2", "space_group": "P4_2/mnm", "lattice_lengths_A": [4.912, 4.912, 2.706], "face": "(101)", "cells_in_the_ending": 1, "outer_planes_before_relaxing": "O₂, Mo₂ at 0.7 Å, O₂ at 1.3 Å, O₂ at 2.4 Å", "on_the_relaxed_bare_face": "each element's outermost atom lies at a depth of 0.0 Å for O and 0.5 Å for Mo", "note": "The lattice lengths are the unstrained crystal's, and the bare levels the strained film's.", "bare_work_function_eV": null}, "fit": "1 cell of MoO₂(101) on 1 of Si₂N₂O(100), with [010] along [001], in 26.6 Å² and 80 atoms; the film is strained by −1.3% and −2.1% in the plane and +1.6% along its normal", "values": {"electron_barrier_eV": null, "hole_barrier_eV": null, "work_of_separation_J_per_m2": 2.96, "shortest_distance_across_A": 1.67, "interface_dipole_eV": null}, "standard_errors": {}, "definitions": {"electron_barrier_eV": "The substrate's conduction edge less the Fermi level.", "hole_barrier_eV": "The Fermi level less the substrate's valence edge.", "work_of_separation_J_per_m2": "The energy to part the interface into two relaxed slabs, with the film still strained.", "shortest_distance_across_A": "The shortest distance between an atom of the substrate and one of the film.", "interface_dipole_eV": "How far joining raises the film's levels against the substrate's, from where a common vacuum level puts them."}, "search": ["the learned potential PET-MAD, with D3's dispersion, relaxed 32 placings, and has a work of separation of 3.23 J/m² for this one, against its own bare slabs", "Si₂N₂O ends, before relaxing and in one cell of its face, in O, Si₂ at 1.6 Å, N₂ at 1.9 Å, N₂ at 2.5 Å (the cut goes through a plane of O₂, and leaves it partly filled, with O)", "MoO₂ ends, before relaxing and in one cell of its face, in O₂, Mo₂ at 0.7 Å, O₂ at 1.3 Å, O₂ at 2.4 Å"], "other_endings": [], "bonding": "shortest distance across 1.67 Å (O–Si, the film's atom first); contacts within 1.17 times their covalent radii and 0.7 Å of both atoms' shortest: O–Si 3.8 per nm² at 1.67 Å, Mo–O 3.8 per nm² at 1.94 Å", "structure": {"cell_A": [[4.849, 0.0, 0.0], [0.0, 5.489, 0.0], [0.0, 0.0, 48.0]], "symbols": "O Si Si N N N N Si Si O O Si Si N N N N Si Si O O Si Si N N N N Si Si O O Si Si N N N N Si Si O O Si Si N N N N Si Si O O O Mo Mo O O O O Mo Mo O O O O Mo Mo O O O O Mo Mo O O O O Mo Mo O O", "substrate_atoms": 50, "positions_from_the_learned_potential_A": [[0.34, 1.61, 6.99], [0.06, 1.88, 8.46], [2.4, 3.49, 9.02], [3.22, 2.06, 9.03], [0.76, 3.45, 9.06], [0.75, 0.74, 9.65], [3.2, 4.84, 9.55], [2.41, 0.85, 9.95], [0.03, 4.72, 9.96], [0.22, 4.32, 11.53], [2.71, 1.15, 11.52], [4.85, 4.66, 13.09], [2.42, 0.83, 13.09], [3.17, 4.81, 13.46], [0.75, 0.68, 13.46], [0.75, 3.43, 14.03], [3.17, 2.06, 14.03], [2.42, 3.57, 14.4], [4.85, 1.91, 14.4], [0.25, 1.57, 15.96], [2.68, 3.92, 15.96], [4.85, 1.91, 17.53], [2.42, 3.57, 17.53], [3.17, 2.06, 17.89], [0.75, 3.43, 17.89], [0.75, 0.68, 18.47], [3.17, 4.81, 18.47], [2.42, 0.83, 18.83], [4.85, 4.66, 18.83], [0.25, 4.32, 20.4], [2.68, 1.17, 20.4], [4.85, 4.66, 21.97], [2.42, 0.83, 21.97], [3.17, 4.81, 22.33], [0.75, 0.68, 22.33], [0.75, 3.43, 22.91], [3.17, 2.06, 22.91], [2.42, 3.57, 23.27], [4.85, 1.91, 23.27], [0.32, 1.6, 24.83], [2.61, 3.89, 24.86], [0.02, 1.8, 26.4], [2.43, 3.44, 26.41], [3.18, 1.9, 26.63], [0.79, 3.27, 26.93], [0.77, 0.52, 27.26], [3.2, 4.63, 27.36], [2.44, 0.67, 27.58], [0.02, 4.55, 27.8], [2.75, 1.08, 29.1], [2.74, 2.23, 41.01], [2.53, 4.97, 41.01], [1.58, 3.43, 40.23], [3.7, 0.69, 40.23], [0.1, 4.69, 39.73], [0.32, 1.95, 39.74], [2.77, 1.08, 38.62], [2.51, 3.82, 38.61], [1.36, 2.3, 38.03], [3.91, 5.04, 38.03], [4.83, 3.42, 37.22], [0.44, 0.67, 37.21], [2.87, 5.0, 36.24], [2.4, 2.26, 36.25], [1.43, 0.63, 35.45], [3.85, 3.38, 35.45], [0.08, 1.85, 34.84], [0.35, 4.59, 34.85], [2.79, 3.79, 33.79], [2.48, 1.05, 33.79], [1.41, 5.01, 33.21], [3.87, 2.24, 33.2], [4.79, 0.55, 32.39], [0.45, 3.37, 32.33], [2.85, 2.22, 31.36], [2.38, 4.97, 31.38], [1.38, 3.29, 30.69], [3.84, 0.65, 30.62], [0.17, 4.52, 29.46], [0.35, 1.85, 30.18]], "relaxed_positions_A": [[0.34, 1.61, 6.99], [0.06, 1.88, 8.46], [2.4, 3.49, 9.02], [3.22, 2.06, 9.03], [0.76, 3.45, 9.06], [0.75, 0.74, 9.65], [3.2, 4.84, 9.55], [2.41, 0.85, 9.95], [0.03, 4.72, 9.96], [0.22, 4.32, 11.53], [2.71, 1.15, 11.52], [4.85, 4.66, 13.09], [2.42, 0.83, 13.09], [3.17, 4.81, 13.46], [0.75, 0.68, 13.46], [0.75, 3.43, 14.03], [3.17, 2.06, 14.03], [2.42, 3.57, 14.4], [4.85, 1.91, 14.4], [0.25, 1.57, 15.96], [2.68, 3.92, 15.96], [4.85, 1.91, 17.53], [2.42, 3.57, 17.53], [3.17, 2.06, 17.89], [0.75, 3.43, 17.89], [0.75, 0.68, 18.47], [3.17, 4.81, 18.47], [2.42, 0.83, 18.83], [4.85, 4.66, 18.83], [0.25, 4.32, 20.4], [2.68, 1.17, 20.4], [4.85, 4.66, 21.97], [2.42, 0.83, 21.97], [3.17, 4.81, 22.33], [0.75, 0.68, 22.33], [0.75, 3.43, 22.91], [3.17, 2.06, 22.91], [2.42, 3.57, 23.27], [4.85, 1.91, 23.27], [0.32, 1.6, 24.83], [2.61, 3.91, 24.85], [0.0, 1.82, 26.4], [2.41, 3.46, 26.4], [3.16, 1.92, 26.63], [0.77, 3.29, 26.93], [0.75, 0.54, 27.28], [3.18, 4.65, 27.37], [2.43, 0.7, 27.61], [-0.01, 4.58, 27.8], [2.77, 1.1, 29.12], [2.78, 2.16, 40.99], [2.58, 4.9, 40.98], [1.62, 3.36, 40.21], [3.75, 0.62, 40.21], [0.14, 4.62, 39.71], [0.37, 1.88, 39.72], [2.81, 1.01, 38.6], [2.55, 3.75, 38.59], [1.41, 2.23, 38.01], [3.96, 4.98, 38.01], [4.88, 3.35, 37.19], [0.49, 0.6, 37.19], [2.92, 4.93, 36.22], [2.45, 2.19, 36.22], [1.47, 0.56, 35.43], [3.9, 3.31, 35.43], [0.12, 1.77, 34.81], [0.4, 4.52, 34.82], [2.83, 3.73, 33.79], [2.52, 0.99, 33.79], [1.46, 4.95, 33.2], [3.91, 2.18, 33.2], [4.84, 0.49, 32.4], [0.47, 3.33, 32.34], [2.84, 2.21, 31.34], [2.41, 4.96, 31.37], [1.42, 3.29, 30.65], [3.88, 0.66, 30.65], [0.14, 4.53, 29.46], [0.36, 1.87, 30.19]], "largest_force_eV_per_A": 0.068}, "notes_on_the_results": {"warnings": ["Alone, the slab of Si₂N₂O has states deep in its gap, as a face that isn't fully reconstructed does. Its bare levels, the dipole and the work may therefore be far from a real surface's, and so may the line-up where the crystals hardly bond.", "Alone, the slab of Si₂N₂O has rearranged, moving an atom of O by 1.6 Å. Its bare levels are that slab's, and the work is measured against it.", "The method joins the film to the table's slab again only where under 0.5 J/m² of work is left, so this joined cell is the search's own, and may not be the lowest. A lower one would have a higher work, and could have another line-up and dipole.", "The comparison with measurements had each search's own bare slabs and joined cell, so it doesn't test a work that is found this way."], "why_null": "Values of bare_work_function_eV, electron_barrier_eV, hole_barrier_eV and interface_dipole_eV that aren't known to be sound are left out."}, "run_times": ["structure search with the learned potential PET-MAD and D3 (80 atoms): 158 s on 16 vCPUs (AMD EPYC).", "r²SCAN+rVV10 potentials and edges of a bulk crystal in our DFT code (10 atoms): 12 s on 16 vCPUs (AMD EPYC).", "HSE06 band edges of a bulk crystal in our DFT code (10 atoms): 7 s on 16 vCPUs (AMD EPYC).", "r²SCAN+rVV10 relaxation of a slab in our DFT code, 3 runs (30 to 80 atoms): 52 to 153 s each on 16 vCPUs (Intel Xeon).", "r²SCAN+rVV10 single point of a slab in our DFT code, 3 runs (30 to 80 atoms): 32 to 213 s each on 16 vCPUs (Intel Xeon).", "r²SCAN+rVV10 single point of the table's slab in our DFT code (50 atoms): 45 s on 16 vCPUs (AMD EPYC).", "HSE06 band edges of Si₂N₂O, at listed points and over the zone, in our DFT code (10 atoms): 11 s on 16 vCPUs (AMD EPYC)."]}